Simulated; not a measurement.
{"material": "Fm-3m Au(111) on Pnma SrCaSn(001)", "family": "metals on semiconductors and insulators", "design": {"substrate": "SrCaSn", "film": "Au", "fit": 1}, "method": "One abrupt interface between two stoichiometric slabs in vacuum, at 0 K, with the film strained to the substrate. Indices are on the axes of each space group's standard setting. Each crystal was relaxed beforehand in r²SCAN+rVV10 in VASP. The learned potential PET-MAD ranked its faces and endings, and with D3 chose the arrangement, and but for magnetic metals and some other magnets set the film's thinning and inner displacements and each slab's far face, which DFT holds as they are. r²SCAN+rVV10 in our DFT code (PAW, 480 eV, dipole correction) relaxed up to 6 Å on each side of the interface, and the same atoms of each slab alone, for up to three pairs of endings. The values are those of the pair with the highest work of separation less the cost of its two cuts, which is the potential's less what the bare slabs gain in DFT. Band edges are those of the unstrained bulk crystals in HSE06, plus any spin–orbit shift from r²SCAN in VASP, lined up by the atoms' potentials in each slab's middle, and followed to the interface along any field there.", "check_against_measurements": {"summary": "The barriers were compared with published measurements on 249 pairs, whatever face was measured and with a pair's two barriers related by its measured gap, and were 0.45 eV off for electrons and 0.53 for holes (root mean square), with the largest misses on wide gaps. Their differences between two substrates under one metal beat predicting none, though for electrons only narrowly without the gaps of over 5 eV, but those between two metals on one substrate didn't: they were 0.44 eV off against 0.38, though 70% of those measured at 0.2 eV or more had the right sign. The works were compared with those of 62 pairs, mostly from liquid drops on ceramics or glass and then raised by 28% (the median by which the solid metals' calculated surface energies exceed their liquids' measured surface tensions), and were 0.76 J/m² too high on average, most of all on nitrides, SiC and diamond, and their differences were worse than predicting none (1.04 against 0.54 J/m²). The dipole is unchecked. Where two metals' barriers were calculated to differ by 0.65 eV or more, the measured difference was typically a third of that, so a ranking of metals is the calculation's, and may not hold in real contacts. The 25 electron barriers that were calculated at 0.6 eV or less, with 1.5 eV or more for holes, were 0.5 eV too low on average. About a fifth of the library was added after this comparison: most of its magnets, ordered alloys and semimetals, every crystal of over 24 atoms, and those with Pr, Nd or a noble gas. Eleven electron barriers with those metals, seven of them Cr's, were then 0.77 eV off, or 0.43 without Cr on BN, which was 2.2 eV too low. Three more were stopped unfinished.", "properties": {"electron barrier": {"bar": "missed, with an error in a change of substrate of 0.63 eV, against a bar of 0.40 and 1.31 for predicting no change", "least_change_taken_as_resolved": "0.65 eV"}, "hole barrier": {"bar": "missed, with an error in a change of substrate of 0.80 eV, against a bar of 0.40 and 1.71 for predicting no change", "least_change_taken_as_resolved": "0.8 eV"}}, "failed": {"a barrier's change between two metals on one substrate": "an error of 0.44 eV, against a bar of 0.40 and 0.38 for predicting no change", "work of separation": "an error in a change of 1.04 J/m², against a bar of 0.45 and 0.54 for predicting no change"}}, "warnings": ["Nothing tests how far the two crystals would react in time, or whether this interface could be grown. Other faces, endings or oxygen contents can give very different values."], "caution": "Some of these results are doubtful; see the notes after them.", "substrate": {"formula": "SrCaSn", "space_group": "Pnma", "lattice_lengths_A": [8.417, 5.141, 9.607], "face": "(001)", "cells_in_the_ending": 1, "outer_planes_before_relaxing": "Sr, Sn at 0.7 Å, Ca at 1.1 Å, Ca at 2.4 Å", "on_the_relaxed_bare_face": "each element's outermost atom lies at a depth of 0.0 Å for Sr, 0.7 Å for Sn and 0.9 Å for Ca", "hse06_gap_eV": 0.62, "r2scan_rvv10_gap_without_spin_orbit_coupling_eV": 0.57, "spin_orbit_coupling_included": true, "bare_ionisation_energy_eV": 2.74, "bare_electron_affinity_eV": 2.12}, "film": {"formula": "Au", "space_group": "Fm-3m", "lattice_lengths_A": [4.112, 4.112, 4.112], "face": "(111)", "cells_in_the_ending": 1, "outer_planes_before_relaxing": "Au, Au at 2.4 Å", "note": "The lattice lengths are the unstrained crystal's, and the bare levels the strained film's.", "bare_work_function_eV": 5.32}, "fit": "6 cells of Au(111) on 1 of SrCaSn(001), with [1-21] along [010], in 43.3 Å² and 60 atoms; the film is strained by +2.1% and −3.5% in the plane and +1.0% along its normal", "values": {"electron_barrier_eV": 0.61, "hole_barrier_eV": 0.01, "work_of_separation_J_per_m2": 1.82, "shortest_distance_across_A": 2.72, "interface_dipole_eV": 2.58}, "standard_errors": {"electron_barrier_eV": 0.2, "hole_barrier_eV": 0.2, "interface_dipole_eV": 0.2}, "definitions": {"electron_barrier_eV": "The substrate's conduction edge less the Fermi level.", "hole_barrier_eV": "The Fermi level less the substrate's valence edge.", "work_of_separation_J_per_m2": "The energy to part the interface into two relaxed slabs, with the film still strained.", "shortest_distance_across_A": "The shortest distance between an atom of the substrate and one of the film.", "interface_dipole_eV": "How far joining raises the film's levels against the substrate's, from where a common vacuum level puts them.", "standard_errors": "Rough allowances for tied endings, a field in a slab, charge in r²SCAN's bands or a semimetal's gap on the k-mesh. They aren't statistical, and leave out the method's own error."}, "search": ["the learned potential PET-MAD, with D3's dispersion, relaxed 32 placings, and has a work of separation of 1.80 J/m² for this one", "SrCaSn ends, before relaxing and in one cell of its face, in Sr, Sn at 0.7 Å, Ca at 1.1 Å, Ca at 2.4 Å"], "other_endings": [], "bonding": "shortest distance across 2.72 Å (Au–Sn, the film's atom first); contacts within 1.17 times their covalent radii and 0.7 Å of both atoms' shortest: Au–Sn 4.6 per nm² at 2.72–2.79 Å, Au–Sr 9.2 per nm² at 2.93–3.22 Å, Au–Ca 11.6 per nm² at 2.98–3.26 Å", "structure": {"cell_A": [[5.141, 0.0, 0.0], [0.0, 8.417, 0.0], [0.0, 0.0, 48.0]], "symbols": "Sr Sn Ca Ca Sn Sr Sr Sn Ca Ca Sn Sr Sr Sn Ca Ca Sn Sr Sr Sn Ca Ca Sn Sr Sr Sn Ca Ca Sn Sr Au Au Au Au Au Au Au Au Au Au Au Au Au Au Au Au Au Au Au Au Au Au Au Au Au Au Au Au Au Au", "substrate_atoms": 30, "positions_from_the_learned_potential_A": [[3.86, 3.98, 6.94], [1.29, 2.07, 7.67], [1.28, 7.35, 7.77], [3.86, 1.18, 9.24], [3.85, 6.39, 9.51], [1.29, 4.06, 10.33], [1.29, 8.27, 11.58], [3.86, 2.22, 12.31], [3.86, 5.46, 12.68], [1.29, 2.95, 14.04], [1.29, 6.2, 14.41], [3.86, 0.18, 15.11], [3.86, 4.39, 16.41], [1.29, 1.99, 17.11], [1.29, 7.16, 17.48], [3.86, 1.25, 18.84], [3.86, 6.43, 19.22], [1.29, 4.03, 19.92], [1.29, 8.24, 21.22], [3.86, 2.22, 21.91], [3.86, 5.46, 22.29], [1.29, 2.95, 23.65], [1.29, 6.2, 24.02], [3.87, 0.16, 24.78], [3.86, 4.31, 25.93], [1.27, 1.88, 26.57], [1.31, 7.26, 27.29], [3.83, 1.14, 28.79], [3.86, 6.12, 28.73], [1.27, 3.94, 29.08], [1.31, 0.18, 41.06], [4.75, 0.18, 38.6], [0.48, 1.59, 36.2], [1.37, 0.22, 33.76], [4.87, 0.14, 31.38], [1.31, 2.99, 41.06], [4.75, 2.99, 38.6], [0.48, 4.39, 36.2], [1.39, 3.03, 33.76], [4.65, 2.92, 31.36], [3.88, 1.59, 41.06], [2.18, 1.59, 38.6], [3.05, 2.99, 36.2], [3.92, 1.56, 33.8], [2.11, 1.71, 31.28], [1.31, 5.79, 41.06], [4.75, 5.79, 38.6], [0.48, 7.2, 36.2], [1.32, 5.89, 33.8], [5.06, 5.8, 31.27], [3.88, 4.39, 41.06], [2.18, 4.39, 38.6], [3.05, 5.8, 36.2], [4.03, 4.39, 33.89], [2.51, 4.71, 31.62], [3.88, 7.2, 41.06], [2.18, 7.2, 38.6], [3.05, 0.19, 36.2], [3.86, 7.19, 33.7], [2.18, 7.46, 30.43]], "relaxed_positions_A": [[3.86, 3.98, 6.94], [1.29, 2.07, 7.67], [1.28, 7.35, 7.77], [3.86, 1.18, 9.24], [3.85, 6.39, 9.51], [1.29, 4.06, 10.33], [1.29, 8.27, 11.58], [3.86, 2.22, 12.31], [3.86, 5.46, 12.68], [1.29, 2.95, 14.04], [1.29, 6.2, 14.41], [3.86, 0.18, 15.11], [3.86, 4.39, 16.41], [1.29, 1.99, 17.11], [1.29, 7.16, 17.48], [3.86, 1.25, 18.84], [3.86, 6.43, 19.22], [1.29, 4.03, 19.92], [1.29, 8.24, 21.22], [3.86, 2.22, 21.91], [3.86, 5.46, 22.29], [1.29, 2.95, 23.65], [1.29, 6.2, 24.02], [3.87, 0.18, 24.73], [3.85, 4.3, 25.91], [1.28, 1.88, 26.59], [1.32, 7.27, 27.25], [3.85, 1.14, 28.74], [3.87, 6.19, 28.8], [1.29, 3.94, 29.09], [1.35, 0.17, 41.0], [4.79, 0.17, 38.55], [0.51, 1.58, 36.15], [1.37, 0.21, 33.74], [4.77, 0.12, 31.39], [1.35, 2.98, 41.0], [4.79, 2.98, 38.55], [0.51, 4.38, 36.15], [1.44, 3.03, 33.73], [4.57, 2.9, 31.31], [3.92, 1.57, 41.0], [2.22, 1.57, 38.55], [3.08, 2.98, 36.15], [3.94, 1.53, 33.79], [2.04, 1.69, 31.26], [1.35, 5.78, 41.0], [4.79, 5.78, 38.55], [0.51, 7.19, 36.15], [1.31, 5.88, 33.8], [5.07, 5.77, 31.29], [3.92, 4.38, 41.0], [2.22, 4.38, 38.55], [3.08, 5.79, 36.15], [4.06, 4.34, 33.87], [2.53, 4.77, 31.62], [3.92, 7.19, 41.0], [2.22, 7.18, 38.55], [3.08, 0.17, 36.15], [3.85, 7.16, 33.7], [2.09, 7.46, 30.41]], "largest_force_eV_per_A": 0.021}, "notes_on_the_results": {"known_limit": "Against measurements of liquid metals on crystals with a gap, this method's works of separation did worse than predicting no change. They are those of ideal, clean faces, and can be many times the measured ones, above all on diamond, SiC and nitrides. ", "warnings": ["The Fermi level has reached r²SCAN's own valence band, whose carriers hold it back, so the barriers are less sure. The edges are read just behind the relaxed atoms."]}, "run_times": ["structure search with the learned potential PET-MAD and D3 (60 atoms): 108 s on 16 vCPUs (AMD EPYC).", "r²SCAN+rVV10 potentials and edges of a bulk crystal in our DFT code (12 atoms): 11 s on 16 vCPUs (AMD EPYC).", "HSE06 band edges of a bulk crystal in our DFT code (12 atoms): 14 s on 16 vCPUs (AMD EPYC).", "r²SCAN+rVV10 relaxation of a slab in our DFT code, 3 runs (30 to 60 atoms): 52 to 233 s each on 16 vCPUs (AMD EPYC).", "r²SCAN+rVV10 single point of a slab in our DFT code, 3 runs (30 to 60 atoms): 35 to 223 s each on 16 vCPUs (AMD EPYC)."]}